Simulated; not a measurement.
{"formula": "Zn4P6N12Te", "space_group": "I-43m", "property": "surface energy and band edges", "of": {"face": "(2 1 1)", "terminations": ["2 N, with N at 0.37 Å beneath it as cut", "2 P, with 2 N at 0.29 Å and N at 0.44 Å beneath it as cut"]}, "method": {"name": "r²SCAN on a slab", "program": "dft"}, "notes": ["The cut breaks 4.7 P–N (1.63 Å), 3.6 Zn–N (2.02 Å) and 1.2 Zn–Te (2.59 Å) bonds per nm², for the two new faces together.", "The slab's two sides differ, so its energy and stress are their means, and any pair of numbers is in the order of the terminations.", "The slab is bare and stoichiometric. A learned potential (PET-OMat) chose its cut.", "The values leave out spin–orbit coupling.", "The remaining notes are on the crystal's structure and ground state.", "The gap in r²SCAN is typically 20 to 30% too narrow, by our tests.", "With spin–orbit coupling a gap in r²SCAN is usually too narrow, so it needn't be nearer the real one than the gap without."], "caution": "Some of these results are doubtful; see the notes after them.", "structure": {"cell": {"a": 8.3}, "sites": [["Zn", "8c", 0.1804, 0.1804, 0.1804], ["P", "12d", 0.25, 0.5, 0], ["N", "24g", 0.1423, 0.1423, 0.4172], ["Te", "2a", 0, 0, 0]], "relaxed_in": "r²SCAN", "starting_structure": "a guess, made by putting other elements into another crystal's structure, and relaxing or resizing it with learned potentials", "slab": {"atoms": 138, "thickness_A": 20.3, "surface_cell": {"a": 7.19, "b": 11.74, "gamma": 90.0}}}, "values": {"mean_surface_energy_J_per_m2": null, "ionisation_energy_eV": null, "electron_affinity_eV": null}, "ground_state": {"method": "r²SCAN", "program": "dft", "energy_above_hull_meV_per_atom": 0, "magnetic_order": "none"}, "notes_on_the_results": {"notes": ["As cut, the slab has an electric field inside, from a polar cut or from charge that passes between its sides, and it wasn't relaxed. Another termination of this face needn't have one. Such a field tilts a slab's levels, and makes its energy depend on its thickness. So its figures are unreliable, and none is given as a value."], "on_the_method": {"known_error": "None applies, since it gives no value."}}, "run_times": {"this_property": ["The learned potential PET-OMat, first guess at the structure, which DFT may not use (23 atoms): 10 s on 4 vCPUs (AMD EPYC).", "The learned potential PET-OMat, screening and relaxations of candidate slabs, 4 runs: from 2.2 min (at most 128 atoms, 1 face) to 6.7 min (at most 128 atoms, 6 faces) on 16 vCPUs (AMD EPYC), summing to 17 min.", "r²SCAN single point, 20 runs: from 20 s (69 atoms, 9 k-points, cell with vacuum) to 6.9 min (138 atoms, 40 k-points, cell with vacuum) on 16 vCPUs (AMD EPYC), summing to 36 min.", "r²SCAN single point, 5 runs: from 13 s (23 atoms, 54 k-points) to 50 s (46 atoms, 30 k-points) on 4 vCPUs (AMD EPYC), summing to 2.4 min.", "r²SCAN relaxation in a fixed cell, 7 runs (cell with vacuum): from 24 s (69 atoms, 4 k-points, 6 steps) to 9.0 min (138 atoms, 24 k-points, 9 steps) on 16 vCPUs (AMD EPYC), summing to 20 min.", "r²SCAN single point with band energies, 2 runs (cell with vacuum): 78 s (115 atoms, 9 k-points, bands at 16 k-points) and 3.7 min (138 atoms, 12 k-points, bands at 17 k-points) on 16 vCPUs (AMD EPYC).", "r²SCAN single point with band energies (23 atoms, 3×3×3 k-mesh, bands at 1 k-point): 9 s on 4 vCPUs (AMD EPYC).", "HSE06 single point with band energies (23 atoms, 3×3×3 k-mesh, bands at 5 k-points): 25 s on 16 vCPUs (AMD EPYC).", "HSE06 single point, 3 runs (cell with vacuum): from 76 s (69 atoms, 4 k-points) to 5.8 min (92 atoms, 6 k-points) on 16 vCPUs (AMD EPYC), summing to 12 min.", "Together these used 24 vCPU-hours.", "These runs were for 6 cuts of its faces together."]}}